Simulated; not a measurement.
{"series": "Local modes of B on a site of C paired with another defect, in 3C-SiC", "what_changes": "the partner, with the pair's charge", "about": "These values are gathered from the members' own records, and the series may have further members that aren't given here. A pair of members is compared in the methods that have both. The methods disagree on it if two put it in opposite orders, each by more than any stated margin, and it's otherwise too close to tell if one is within that margin. Signs are counted likewise. A percentage is null where the mean size is within the margin. Agreement between methods doesn't show that they're right.", "quantities": [{"quantity": "the harmonic wavenumber of the highest local vibrational mode of the defect's light atoms and their neighbours, in cm⁻¹", "methods_and_checks": ["Plane-wave PAW DFT in VASP, by finite displacements, in cells of 64 to 224 sites. Each method relaxes the defect itself, on one fixed lattice. A mode counts as local only outside the host's phonon bands, so a defect with none may still vibrate faster than one whose mode lies in a gap between them. Another method's value is for the mode that is highest in r²SCAN, though it may not be that method's own highest. It's r²SCAN's value times their ratio, which may be from a smaller cell or fewer k-points. A small v is a vacancy. For modes of heavier atoms, r²SCAN passed a check against 45 measured lines in semiconductors, with none in an oxide. It found no mode for one. Its harmonic values of the rest were 2.0% off on average and 9% at worst, and its changes between defects in one host were 8% off, with the right sign in 269 of the 270 that were over 3%. HSE06 was about 2% off, and PBEsol and RPBE 3 to 4% too low."], "members": [{"member": "B_C–v_C(+1)", "note": "In r²SCAN no such mode was found."}, {"member": "B_C–B_Si(+1)", "note": "In r²SCAN it lies in the gap between the host's phonon bands, from 644 to 743 cm⁻¹. The light atom with the largest share is B (20%), which is nearest to Si at 1.92 Å and Si at 1.95 Å. A small gap between its levels may soften it. It's sensitive to the cell's size.", "r²SCAN": 682.0, "PBEsol": 676.0, "RPBE": 682.0}, {"member": "B_C–B_Si(-1)", "note": "In r²SCAN it lies in the gap between the host's phonon bands, from 644 to 743 cm⁻¹. It's mostly a motion of the atoms about the light ones.", "r²SCAN": 723.0, "HSE06": 734.0, "PBEsol": 715.0, "RPBE": 719.0}, {"member": "B_C–B_Si(0)", "note": "In r²SCAN it lies in the gap between the host's phonon bands, from 644 to 743 cm⁻¹. It's mostly a motion of the atoms about the light ones.", "r²SCAN": 671.0, "HSE06": 674.0, "PBEsol": 660.0, "RPBE": 665.0}, {"member": "B_C–O_C(+1)", "note": "In r²SCAN it lies 1% above the host's phonon bands, but so near them that the longest longitudinal optical waves, which the cell lacks, may reach it. The light atom with the largest share is B (62%), which is nearest to Si at 1.85 Å and Si at 1.91 Å.", "r²SCAN": 975.0, "HSE06": 979.0, "PBEsol": 948.0, "RPBE": 957.0}, {"member": "B_C–P_Si(0)", "note": "In r²SCAN no such mode was found."}], "agreement": {"margin": 10.0, "all methods": {"on_each_member's_sign": {"agree": 4, "disagree": 0}, "on_each_pair's_order": {"agree": 6, "disagree": 0}}, "PBEsol against r²SCAN": {"on_each_member's_sign": {"agree": 4, "disagree": 0}, "on_each_pair's_order": {"agree": 6, "disagree": 0}, "mean_difference": -13.0, "mean_absolute_difference_as_percent_of_the_mean_size": 1.7, "mean_absolute_difference_in_changes_between_members_as_percent_of_their_mean_size": 6.9}, "RPBE against r²SCAN": {"on_each_member's_sign": {"agree": 4, "disagree": 0}, "on_each_pair's_order": {"agree": 6, "disagree": 0}, "mean_difference": -7.0, "mean_absolute_difference_as_percent_of_the_mean_size": 0.9, "mean_absolute_difference_in_changes_between_members_as_percent_of_their_mean_size": 5.9}, "HSE06 against r²SCAN": {"on_each_member's_sign": {"agree": 3, "disagree": 0}, "on_each_pair's_order": {"agree": 3, "disagree": 0}, "mean_difference": 6.0, "mean_absolute_difference_as_percent_of_the_mean_size": 0.8, "mean_absolute_difference_in_changes_between_members_as_percent_of_their_mean_size": 2.6}}}]}